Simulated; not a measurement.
{"formula": "Rb2LiTiSb2", "space_group": "Ibam", "property": "altermagnetism and spin splitting", "method": {"name": "r²SCAN+rVV10", "program": "dft", "known_error": "Its classing of a given order agreed with a second analysis for all 137 antiferromagnets in our tests, so it is as sure as the calculated order and structure."}, "notes": ["The values leave out spin–orbit coupling.", "The remaining notes are on the crystal's structure and ground state.", "Without a U, the gap in r²SCAN+rVV10 of a compound with moments on an open d shell can be several times too narrow.", "r²SCAN+rVV10 can choose the wrong magnetic order, or give one to a crystal that really has none."], "structure": {"cell": {"a": 6.941, "b": 16.394, "c": 6.808}, "sites": [["Rb", "8j", 0.2254, 0.1756, 0], ["Li", "4a", 0, 0, 0.25], ["Ti", "4b", 0.5, 0, 0.25], ["Sb", "8j", 0.23, 0.41, 0]], "relaxed_in": "r²SCAN+rVV10", "starting_structure": "a guess, made by putting other elements into another crystal's structure, and relaxing or resizing it with learned potentials"}, "values": {"is_altermagnet": false, "largest_spin_moment_within_a_sphere_μB": 0.97}, "ground_state": {"method": "r²SCAN+rVV10", "program": "dft", "energy_above_hull_meV_per_atom": 0, "magnetic_order": "antiferromagnetic"}, "notes_on_the_results": {"notes": ["In the calculated order, spins are parallel out to 6.81 Å, and opposed in all of the Ti–Ti pairs at 6.94 Å and in all at 7.73 Å. The real crystal's pattern can be another.", "It isn't an altermagnet, since a translation takes one spin's atoms to the other's, which makes the two spins' bands the same at every k-point. None of the orders that were searched is one."]}}